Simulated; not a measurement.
{"series": "Thermal ALD from Ti(CH3)2Cp2 and SiH3Cl", "what_changes": "the film or its face", "about": "These values are gathered from the members' own records, and the series may have further members that aren't given here. A pair of members is compared in the methods that have both. The methods disagree on it if two put it in opposite orders, each by more than any stated margin, and it's otherwise too close to tell if one is within that margin. Signs are counted likewise. A percentage is null where the mean size is within the margin. Agreement between methods doesn't show that they're right.", "quantities": [{"quantity": "the lowest temperature at which one dose of the precursor by itself leaves a C atom a nm² in broken ligands, in K", "methods_and_checks": ["Our own mean-field simulations of thermal ALD on one face of the film, every 25 °C from 50 to 650 °C, with rate constants from plane-wave DFT: rev-vdW-DF2's structures and vibrations, and each functional's single points. Doses are 10 Pa of the precursor for 2 s and 100 Pa of each co-reactant for 10 s. optB88-vdW is close kin to rev-vdW-DF2, and RPBE has no dispersion, which can give a molecule a false barrier to landing. The model has only the film's own surface and buries free carbon only where a quantity says so, so it can miss the decomposition that ends a real window. It assumes that by-products never return, so that an uphill cycle can run, that a dose of Si or B limits itself, and that just one layer of a compound film can react in a cycle, and mixes freely. It also assumes that H and a co-reactant's own species don't crowd the precursor's, though in DFT's layers they do. Many windows rest on that, so a note gives rev-vdW-DF2's value with shared crowding where it differs. Each cycle has its own list of steps, whose choice can change a carbon-bearing precursor's growth hundreds of times, and decide whether there is any. A full layer can jam, since a step's products need their whole size in it, which can give a false lack of growth. Growth can be very sensitive to those sizes: making one residue 7% smaller cut one cycle's a hundredfold, and giving fragments that differ only in H their own sizes, in place of one, moved some onsets by over 200 K, in several functionals alike. Growth counts as the film's where it's near its composition, the precursor doesn't go on depositing with its residues, and no one foreign solid stays favoured, with over one atom a nm² of its foreign elements on the face, through all the doses (in unlimited growth, the precursor's) of the last cycle, or of most of the last ones where they swing. One usually is after some dose, so a real film may be impure. Growth doesn't count as self-limited where a longer dose of the precursor, or of a co-reactant with Al or Zn, was found to raise the deposit steeply, to several layers. All four functionals put every checked deposition from a halide, a carbonyl or RuO4 too far uphill, by about half of its enthalpy's mean size, so a lack of growth, or etching, may be false even where they agree. This model missed our pass mark against published processes (70% of each outcome right, and temperatures within 50 K, better than guessing their median and 75% in order). So did an earlier version, whose cases guided its changes. It ran at its own doses, on flat faces, and is fitted to no case, but wasn't built blind to any. Growth counted, self-limited or not, at any temperature that the paper tried, unless one foreign solid stayed favoured. The figures are rev-vdW-DF2's. Its new cases are too few for a pass. Of 6 processes that grew the metal, it grew it in 3, but all of those are just old cases with one more dose. In 6 that grew an oxide or a nitride, it grew no metal, but nothing else either. For 7 precursors, its temperatures of decomposition were a mean 219 K from the published ones (42% of the absolute temperature; +162 K with its sign), or 120 K (23%; +40 K) if their carbon can become graphite, against 85 K for guessing their median. Many of the published ones are only upper bounds, and one is disputed. On the old cases, which are no test of the changes, it grew the metal in 19 of the 24 that did (RPBE in 4, and rev-vdW-DF2 in 2 if every adsorbate crowds every other), and wrongly in 3 of the 11 that didn't. It was off by 78 K (16%; +58 K) in 18 lowest reported temperatures of growth, against 47 K for guessing, and by 267 K (50%; +255 K) in 8 of decomposition, or 126 K (24%; +37 K) with graphite, against 86 K. Temperatures outside 50 to 650 °C count as those ends, and without graphite 9 of the 15 precursors didn't decompose below 650 °C. Most of the processes that grew the metal burn the ligands of Ru, Rh or Ir, and none confirms the model's growth from a chloride, or of a silicide or an aluminide. The model also missed our pass mark on published processes for Co, Cu, Ni, Pt, W and four nitrides, with no silicide or aluminide among them. They were listed beforehand, but the model was then changed after runs on closely related cycles, and a few weren't calculated. In rev-vdW-DF2 it grew the metal in 13 of 15 that did (7 if every adsorbate crowds every other, and 4 in RPBE), though two of those were only a Cu precursor's own decomposition. The count stayed at 13 until more of nitrogen's steps were added, which made it 14, but that came after these results had been seen, so the gain is no test. It grew the metal in just 2 of 12 more that had been set aside as poorer tests. It grew a conducting nitride in 2 of 10 that did, and only from 450 °C. Of 28 that gave an oxide, another nitride or nothing, it wrongly grew the conductor in 11 (4 with that crowding), and nothing in 14. With O₂ or O₃ as the only co-reactant, all 12 processes of Co, Cu, Ni and W really gave oxides, but it gave the metal in 7. It was off by a mean 122 K (23% of the absolute temperature; +89 K with its sign) in 11 lowest reported temperatures of growth, most of all on the nitrides, against 79 K for guessing their median. In 11 temperatures of decomposition, many only bounds and none on Cu or Ni, it was off by 264 K (51%; +264 K), or 135 K (26%; +84 K) with graphite, against 66 K. Those figures count as 650 °C the 2 that didn't grow below that, and the 7 that didn't decompose (1 with graphite)."], "members": [{"member": "C49-TiSi₂(021)", "note": "None up to 923 K in RPBE. Perhaps lower in rev-vdW-DF2, r²SCAN+rVV10 and optB88-vdW. The precursor's carbon has no sink in the model's main runs, so any that stays shuts the face, and limits the growth by assumption. A lack of deposition by the precursor alone, or a window's upper end, is therefore no sign that it's stable. In the other limit, if its carbon can also become graphite with no barrier, which may be too easy, the precursor alone first goes on depositing at 500 °C in rev-vdW-DF2. Only bare C atoms and chains become graphite, so any other fragments can jam the face, and delay that by over 100 K.", "rev-vdW-DF2": 323.0, "r²SCAN+rVV10": 323.0, "optB88-vdW": 323.0}, {"member": "C54-TiSi₂(111)", "note": "None up to 923 K in RPBE. Perhaps lower in rev-vdW-DF2, r²SCAN+rVV10 and optB88-vdW. The precursor's carbon has no sink in the model's main runs, so any that stays shuts the face, and limits the growth by assumption. A lack of deposition by the precursor alone, or a window's upper end, is therefore no sign that it's stable. In the other limit, if its carbon can also become graphite with no barrier, which may be too easy, the precursor alone first goes on depositing at 475 °C in rev-vdW-DF2. Only bare C atoms and chains become graphite, so any other fragments can jam the face, and delay that by over 100 K.", "rev-vdW-DF2": 323.0, "r²SCAN+rVV10": 323.0, "optB88-vdW": 323.0}, {"member": "C54-TiSi₂(131)", "note": "Perhaps lower in rev-vdW-DF2, r²SCAN+rVV10, optB88-vdW and RPBE. The precursor's carbon has no sink in the model's main runs, so any that stays shuts the face, and limits the growth by assumption. A lack of deposition by the precursor alone, or a window's upper end, is therefore no sign that it's stable. In the other limit, if its carbon can also become graphite with no barrier, which may be too easy, the precursor alone first goes on depositing at 375 °C in rev-vdW-DF2. Only bare C atoms and chains become graphite, so any other fragments can jam the face, and delay that by over 100 K.", "rev-vdW-DF2": 323.0, "r²SCAN+rVV10": 323.0, "optB88-vdW": 323.0, "RPBE": 323.0}, {"member": "TiSi(210)", "note": "None up to 923 K in RPBE. Perhaps lower in rev-vdW-DF2. With shared crowding, 373 K. Any metal from the precursor by itself grows at this compound face's rates, though it would soon cover the face, so such growth may be false. The precursor's carbon has no sink in the model's main runs, so any that stays shuts the face, and limits the growth by assumption. A lack of deposition by the precursor alone, or a window's upper end, is therefore no sign that it's stable. In the other limit, if its carbon can also become graphite with no barrier, which may be too easy, the precursor alone first goes on depositing at 325 °C in rev-vdW-DF2. Only bare C atoms and chains become graphite, so any other fragments can jam the face, and delay that by over 100 K.", "rev-vdW-DF2": 323.0, "r²SCAN+rVV10": 373.0, "optB88-vdW": 348.0}, {"member": "Ti₅Si₃(0001)", "note": "None up to 923 K in RPBE. Perhaps lower in rev-vdW-DF2, r²SCAN+rVV10 and optB88-vdW. With shared crowding, 348 K. The precursor's carbon has no sink in the model's main runs, so any that stays shuts the face, and limits the growth by assumption. A lack of deposition by the precursor alone, or a window's upper end, is therefore no sign that it's stable. In the other limit, if its carbon can also become graphite with no barrier, which may be too easy, the precursor alone still stops up to 650 °C in rev-vdW-DF2. Other residues, or fragments that don't reach bare C, can still shut the face, so that is no sign of stability either.", "rev-vdW-DF2": 323.0, "r²SCAN+rVV10": 323.0, "optB88-vdW": 323.0}], "agreement": {"margin": 25.0, "all methods but RPBE": {"on_each_member's_sign": {"agree": 5, "disagree": 0}, "on_each_pair's_order": {"agree": 0, "disagree": 0, "too_close_to_tell": 10}}, "all methods": {"on_each_member's_sign": {"agree": 5, "disagree": 0}, "on_each_pair's_order": {"agree": 0, "disagree": 0, "too_close_to_tell": 10}}, "r²SCAN+rVV10 against rev-vdW-DF2": {"on_each_member's_sign": {"agree": 5, "disagree": 0}, "on_each_pair's_order": {"agree": 0, "disagree": 0, "too_close_to_tell": 10}, "mean_difference": 10.0, "mean_absolute_difference_as_percent_of_the_mean_size": 3.1, "mean_absolute_difference_in_changes_between_members_as_percent_of_their_mean_size": null}, "optB88-vdW against rev-vdW-DF2": {"on_each_member's_sign": {"agree": 5, "disagree": 0}, "on_each_pair's_order": {"agree": 0, "disagree": 0, "too_close_to_tell": 10}, "mean_difference": 5.0, "mean_absolute_difference_as_percent_of_the_mean_size": 1.5, "mean_absolute_difference_in_changes_between_members_as_percent_of_their_mean_size": null}}}, {"quantity": "the lowest temperature at which the precursor by itself goes on depositing if its carbon can also become graphite with no barrier, in K", "methods_and_checks": ["Our own mean-field simulations of thermal ALD on one face of the film, every 25 °C from 50 to 650 °C, with rate constants from plane-wave DFT: rev-vdW-DF2's structures and vibrations, and each functional's single points. Doses are 10 Pa of the precursor for 2 s and 100 Pa of each co-reactant for 10 s. optB88-vdW is close kin to rev-vdW-DF2, and RPBE has no dispersion, which can give a molecule a false barrier to landing. The model has only the film's own surface and buries free carbon only where a quantity says so, so it can miss the decomposition that ends a real window. It assumes that by-products never return, so that an uphill cycle can run, that a dose of Si or B limits itself, and that just one layer of a compound film can react in a cycle, and mixes freely. It also assumes that H and a co-reactant's own species don't crowd the precursor's, though in DFT's layers they do. Many windows rest on that, so a note gives rev-vdW-DF2's value with shared crowding where it differs. Each cycle has its own list of steps, whose choice can change a carbon-bearing precursor's growth hundreds of times, and decide whether there is any. A full layer can jam, since a step's products need their whole size in it, which can give a false lack of growth. Growth can be very sensitive to those sizes: making one residue 7% smaller cut one cycle's a hundredfold, and giving fragments that differ only in H their own sizes, in place of one, moved some onsets by over 200 K, in several functionals alike. Growth counts as the film's where it's near its composition, the precursor doesn't go on depositing with its residues, and no one foreign solid stays favoured, with over one atom a nm² of its foreign elements on the face, through all the doses (in unlimited growth, the precursor's) of the last cycle, or of most of the last ones where they swing. One usually is after some dose, so a real film may be impure. Growth doesn't count as self-limited where a longer dose of the precursor, or of a co-reactant with Al or Zn, was found to raise the deposit steeply, to several layers. All four functionals put every checked deposition from a halide, a carbonyl or RuO4 too far uphill, by about half of its enthalpy's mean size, so a lack of growth, or etching, may be false even where they agree. This model missed our pass mark against published processes (70% of each outcome right, and temperatures within 50 K, better than guessing their median and 75% in order). So did an earlier version, whose cases guided its changes. It ran at its own doses, on flat faces, and is fitted to no case, but wasn't built blind to any. Growth counted, self-limited or not, at any temperature that the paper tried, unless one foreign solid stayed favoured. The figures are rev-vdW-DF2's. Its new cases are too few for a pass. Of 6 processes that grew the metal, it grew it in 3, but all of those are just old cases with one more dose. In 6 that grew an oxide or a nitride, it grew no metal, but nothing else either. For 7 precursors, its temperatures of decomposition were a mean 219 K from the published ones (42% of the absolute temperature; +162 K with its sign), or 120 K (23%; +40 K) if their carbon can become graphite, against 85 K for guessing their median. Many of the published ones are only upper bounds, and one is disputed. On the old cases, which are no test of the changes, it grew the metal in 19 of the 24 that did (RPBE in 4, and rev-vdW-DF2 in 2 if every adsorbate crowds every other), and wrongly in 3 of the 11 that didn't. It was off by 78 K (16%; +58 K) in 18 lowest reported temperatures of growth, against 47 K for guessing, and by 267 K (50%; +255 K) in 8 of decomposition, or 126 K (24%; +37 K) with graphite, against 86 K. Temperatures outside 50 to 650 °C count as those ends, and without graphite 9 of the 15 precursors didn't decompose below 650 °C. Most of the processes that grew the metal burn the ligands of Ru, Rh or Ir, and none confirms the model's growth from a chloride, or of a silicide or an aluminide. The model also missed our pass mark on published processes for Co, Cu, Ni, Pt, W and four nitrides, with no silicide or aluminide among them. They were listed beforehand, but the model was then changed after runs on closely related cycles, and a few weren't calculated. In rev-vdW-DF2 it grew the metal in 13 of 15 that did (7 if every adsorbate crowds every other, and 4 in RPBE), though two of those were only a Cu precursor's own decomposition. The count stayed at 13 until more of nitrogen's steps were added, which made it 14, but that came after these results had been seen, so the gain is no test. It grew the metal in just 2 of 12 more that had been set aside as poorer tests. It grew a conducting nitride in 2 of 10 that did, and only from 450 °C. Of 28 that gave an oxide, another nitride or nothing, it wrongly grew the conductor in 11 (4 with that crowding), and nothing in 14. With O₂ or O₃ as the only co-reactant, all 12 processes of Co, Cu, Ni and W really gave oxides, but it gave the metal in 7. It was off by a mean 122 K (23% of the absolute temperature; +89 K with its sign) in 11 lowest reported temperatures of growth, most of all on the nitrides, against 79 K for guessing their median. In 11 temperatures of decomposition, many only bounds and none on Cu or Ni, it was off by 264 K (51%; +264 K), or 135 K (26%; +84 K) with graphite, against 66 K. Those figures count as 650 °C the 2 that didn't grow below that, and the 7 that didn't decompose (1 with graphite)."], "members": [{"member": "C49-TiSi₂(021)", "note": "No temperature can be given in RPBE. With shared crowding, none. The precursor's carbon has no sink in the model's main runs, so any that stays shuts the face, and limits the growth by assumption. A lack of deposition by the precursor alone, or a window's upper end, is therefore no sign that it's stable. In the other limit, if its carbon can also become graphite with no barrier, which may be too easy, the precursor alone first goes on depositing at 500 °C in rev-vdW-DF2. Only bare C atoms and chains become graphite, so any other fragments can jam the face, and delay that by over 100 K.", "rev-vdW-DF2": 773.0, "r²SCAN+rVV10": 798.0, "optB88-vdW": 748.0}, {"member": "C54-TiSi₂(111)", "note": "No temperature can be given in RPBE. The precursor's carbon has no sink in the model's main runs, so any that stays shuts the face, and limits the growth by assumption. A lack of deposition by the precursor alone, or a window's upper end, is therefore no sign that it's stable. In the other limit, if its carbon can also become graphite with no barrier, which may be too easy, the precursor alone first goes on depositing at 475 °C in rev-vdW-DF2. Only bare C atoms and chains become graphite, so any other fragments can jam the face, and delay that by over 100 K.", "rev-vdW-DF2": 748.0, "r²SCAN+rVV10": 748.0, "optB88-vdW": 723.0}, {"member": "C54-TiSi₂(131)", "note": "The precursor's carbon has no sink in the model's main runs, so any that stays shuts the face, and limits the growth by assumption. A lack of deposition by the precursor alone, or a window's upper end, is therefore no sign that it's stable. In the other limit, if its carbon can also become graphite with no barrier, which may be too easy, the precursor alone first goes on depositing at 375 °C in rev-vdW-DF2. Only bare C atoms and chains become graphite, so any other fragments can jam the face, and delay that by over 100 K.", "rev-vdW-DF2": 648.0, "r²SCAN+rVV10": 673.0, "optB88-vdW": 623.0, "RPBE": 773.0}, {"member": "TiSi(210)", "note": "No temperature can be given in RPBE. Any metal from the precursor by itself grows at this compound face's rates, though it would soon cover the face, so such growth may be false. The precursor's carbon has no sink in the model's main runs, so any that stays shuts the face, and limits the growth by assumption. A lack of deposition by the precursor alone, or a window's upper end, is therefore no sign that it's stable. In the other limit, if its carbon can also become graphite with no barrier, which may be too easy, the precursor alone first goes on depositing at 325 °C in rev-vdW-DF2. Only bare C atoms and chains become graphite, so any other fragments can jam the face, and delay that by over 100 K.", "rev-vdW-DF2": 598.0, "r²SCAN+rVV10": 623.0, "optB88-vdW": 598.0}, {"member": "Ti₅Si₃(0001)", "note": "No temperature can be given in rev-vdW-DF2, r²SCAN+rVV10, optB88-vdW and RPBE. The precursor's carbon has no sink in the model's main runs, so any that stays shuts the face, and limits the growth by assumption. A lack of deposition by the precursor alone, or a window's upper end, is therefore no sign that it's stable. In the other limit, if its carbon can also become graphite with no barrier, which may be too easy, the precursor alone still stops up to 650 °C in rev-vdW-DF2. Other residues, or fragments that don't reach bare C, can still shut the face, so that is no sign of stability either."}], "agreement": {"margin": 25.0, "all methods but RPBE": {"on_each_member's_sign": {"agree": 4, "disagree": 0}, "on_each_pair's_order": {"agree": 4, "disagree": 0, "too_close_to_tell": 2}}, "all methods": {"on_each_member's_sign": {"agree": 4, "disagree": 0}, "on_each_pair's_order": {"agree": 4, "disagree": 0, "too_close_to_tell": 2}}, "r²SCAN+rVV10 against rev-vdW-DF2": {"on_each_member's_sign": {"agree": 4, "disagree": 0}, "on_each_pair's_order": {"agree": 5, "disagree": 0, "too_close_to_tell": 1}, "mean_difference": 18.8, "mean_absolute_difference_as_percent_of_the_mean_size": 2.7, "mean_absolute_difference_in_changes_between_members_as_percent_of_their_mean_size": 12.0}, "optB88-vdW against rev-vdW-DF2": {"on_each_member's_sign": {"agree": 4, "disagree": 0}, "on_each_pair's_order": {"agree": 4, "disagree": 0, "too_close_to_tell": 2}, "mean_difference": -18.8, "mean_absolute_difference_as_percent_of_the_mean_size": 2.7, "mean_absolute_difference_in_changes_between_members_as_percent_of_their_mean_size": 12.0}}}, {"quantity": "the width of the film's window of self-limited growth up to 400 °C, in K (25 for each temperature in it)", "methods_and_checks": ["Our own mean-field simulations of thermal ALD on one face of the film, every 25 °C from 50 to 650 °C, with rate constants from plane-wave DFT: rev-vdW-DF2's structures and vibrations, and each functional's single points. Doses are 10 Pa of the precursor for 2 s and 100 Pa of each co-reactant for 10 s. optB88-vdW is close kin to rev-vdW-DF2, and RPBE has no dispersion, which can give a molecule a false barrier to landing. The model has only the film's own surface and buries free carbon only where a quantity says so, so it can miss the decomposition that ends a real window. It assumes that by-products never return, so that an uphill cycle can run, that a dose of Si or B limits itself, and that just one layer of a compound film can react in a cycle, and mixes freely. It also assumes that H and a co-reactant's own species don't crowd the precursor's, though in DFT's layers they do. Many windows rest on that, so a note gives rev-vdW-DF2's value with shared crowding where it differs. Each cycle has its own list of steps, whose choice can change a carbon-bearing precursor's growth hundreds of times, and decide whether there is any. A full layer can jam, since a step's products need their whole size in it, which can give a false lack of growth. Growth can be very sensitive to those sizes: making one residue 7% smaller cut one cycle's a hundredfold, and giving fragments that differ only in H their own sizes, in place of one, moved some onsets by over 200 K, in several functionals alike. Growth counts as the film's where it's near its composition, the precursor doesn't go on depositing with its residues, and no one foreign solid stays favoured, with over one atom a nm² of its foreign elements on the face, through all the doses (in unlimited growth, the precursor's) of the last cycle, or of most of the last ones where they swing. One usually is after some dose, so a real film may be impure. Growth doesn't count as self-limited where a longer dose of the precursor, or of a co-reactant with Al or Zn, was found to raise the deposit steeply, to several layers. All four functionals put every checked deposition from a halide, a carbonyl or RuO4 too far uphill, by about half of its enthalpy's mean size, so a lack of growth, or etching, may be false even where they agree. This model missed our pass mark against published processes (70% of each outcome right, and temperatures within 50 K, better than guessing their median and 75% in order). So did an earlier version, whose cases guided its changes. It ran at its own doses, on flat faces, and is fitted to no case, but wasn't built blind to any. Growth counted, self-limited or not, at any temperature that the paper tried, unless one foreign solid stayed favoured. The figures are rev-vdW-DF2's. Its new cases are too few for a pass. Of 6 processes that grew the metal, it grew it in 3, but all of those are just old cases with one more dose. In 6 that grew an oxide or a nitride, it grew no metal, but nothing else either. For 7 precursors, its temperatures of decomposition were a mean 219 K from the published ones (42% of the absolute temperature; +162 K with its sign), or 120 K (23%; +40 K) if their carbon can become graphite, against 85 K for guessing their median. Many of the published ones are only upper bounds, and one is disputed. On the old cases, which are no test of the changes, it grew the metal in 19 of the 24 that did (RPBE in 4, and rev-vdW-DF2 in 2 if every adsorbate crowds every other), and wrongly in 3 of the 11 that didn't. It was off by 78 K (16%; +58 K) in 18 lowest reported temperatures of growth, against 47 K for guessing, and by 267 K (50%; +255 K) in 8 of decomposition, or 126 K (24%; +37 K) with graphite, against 86 K. Temperatures outside 50 to 650 °C count as those ends, and without graphite 9 of the 15 precursors didn't decompose below 650 °C. Most of the processes that grew the metal burn the ligands of Ru, Rh or Ir, and none confirms the model's growth from a chloride, or of a silicide or an aluminide. The model also missed our pass mark on published processes for Co, Cu, Ni, Pt, W and four nitrides, with no silicide or aluminide among them. They were listed beforehand, but the model was then changed after runs on closely related cycles, and a few weren't calculated. In rev-vdW-DF2 it grew the metal in 13 of 15 that did (7 if every adsorbate crowds every other, and 4 in RPBE), though two of those were only a Cu precursor's own decomposition. The count stayed at 13 until more of nitrogen's steps were added, which made it 14, but that came after these results had been seen, so the gain is no test. It grew the metal in just 2 of 12 more that had been set aside as poorer tests. It grew a conducting nitride in 2 of 10 that did, and only from 450 °C. Of 28 that gave an oxide, another nitride or nothing, it wrongly grew the conductor in 11 (4 with that crowding), and nothing in 14. With O₂ or O₃ as the only co-reactant, all 12 processes of Co, Cu, Ni and W really gave oxides, but it gave the metal in 7. It was off by a mean 122 K (23% of the absolute temperature; +89 K with its sign) in 11 lowest reported temperatures of growth, most of all on the nitrides, against 79 K for guessing their median. In 11 temperatures of decomposition, many only bounds and none on Cu or Ni, it was off by 264 K (51%; +264 K), or 135 K (26%; +84 K) with graphite, against 66 K. Those figures count as 650 °C the 2 that didn't grow below that, and the 7 that didn't decompose (1 with graphite)."], "members": [{"member": "C49-TiSi₂(021)", "note": "The precursor's carbon has no sink in the model's main runs, so any that stays shuts the face, and limits the growth by assumption. A lack of deposition by the precursor alone, or a window's upper end, is therefore no sign that it's stable. In the other limit, if its carbon can also become graphite with no barrier, which may be too easy, the precursor alone first goes on depositing at 500 °C in rev-vdW-DF2. Only bare C atoms and chains become graphite, so any other fragments can jam the face, and delay that by over 100 K. Near or below the simulated amounts of SiCl*, DFT's layers rebuild the face or react, so their saturation is unsure, and a real face may go on reacting.", "rev-vdW-DF2": 0.0, "r²SCAN+rVV10": 0.0, "optB88-vdW": 0.0, "RPBE": 0.0}, {"member": "C54-TiSi₂(111)", "note": "The precursor's carbon has no sink in the model's main runs, so any that stays shuts the face, and limits the growth by assumption. A lack of deposition by the precursor alone, or a window's upper end, is therefore no sign that it's stable. In the other limit, if its carbon can also become graphite with no barrier, which may be too easy, the precursor alone first goes on depositing at 475 °C in rev-vdW-DF2. Only bare C atoms and chains become graphite, so any other fragments can jam the face, and delay that by over 100 K. Near or below the simulated amounts of Si*, DFT's layers rebuild the face or react, so their saturation is unsure, and a real face may go on reacting.", "rev-vdW-DF2": 0.0, "r²SCAN+rVV10": 0.0, "optB88-vdW": 0.0, "RPBE": 0.0}, {"member": "C54-TiSi₂(131)", "note": "The precursor's carbon has no sink in the model's main runs, so any that stays shuts the face, and limits the growth by assumption. A lack of deposition by the precursor alone, or a window's upper end, is therefore no sign that it's stable. In the other limit, if its carbon can also become graphite with no barrier, which may be too easy, the precursor alone first goes on depositing at 375 °C in rev-vdW-DF2. Only bare C atoms and chains become graphite, so any other fragments can jam the face, and delay that by over 100 K. Near or below the simulated amounts of Si*, DFT's layers rebuild the face or react, so their saturation is unsure, and a real face may go on reacting.", "rev-vdW-DF2": 0.0, "r²SCAN+rVV10": 0.0, "optB88-vdW": 0.0, "RPBE": 0.0}, {"member": "TiSi(210)", "note": "Any metal from the precursor by itself grows at this compound face's rates, though it would soon cover the face, so such growth may be false. The precursor's carbon has no sink in the model's main runs, so any that stays shuts the face, and limits the growth by assumption. A lack of deposition by the precursor alone, or a window's upper end, is therefore no sign that it's stable. In the other limit, if its carbon can also become graphite with no barrier, which may be too easy, the precursor alone first goes on depositing at 325 °C in rev-vdW-DF2. Only bare C atoms and chains become graphite, so any other fragments can jam the face, and delay that by over 100 K.", "rev-vdW-DF2": 0.0, "r²SCAN+rVV10": 0.0, "optB88-vdW": 0.0, "RPBE": 0.0}, {"member": "Ti₅Si₃(0001)", "note": "The precursor's carbon has no sink in the model's main runs, so any that stays shuts the face, and limits the growth by assumption. A lack of deposition by the precursor alone, or a window's upper end, is therefore no sign that it's stable. In the other limit, if its carbon can also become graphite with no barrier, which may be too easy, the precursor alone still stops up to 650 °C in rev-vdW-DF2. Other residues, or fragments that don't reach bare C, can still shut the face, so that is no sign of stability either.", "rev-vdW-DF2": 0.0, "r²SCAN+rVV10": 0.0, "optB88-vdW": 0.0, "RPBE": 0.0}], "agreement": {"margin": 25.0, "all methods but RPBE": {"on_each_member's_sign": {"agree": 0, "disagree": 0, "too_close_to_tell": 5}, "on_each_pair's_order": {"agree": 0, "disagree": 0, "too_close_to_tell": 10}}, "all methods": {"on_each_member's_sign": {"agree": 0, "disagree": 0, "too_close_to_tell": 5}, "on_each_pair's_order": {"agree": 0, "disagree": 0, "too_close_to_tell": 10}}, "r²SCAN+rVV10 against rev-vdW-DF2": {"on_each_member's_sign": {"agree": 0, "disagree": 0, "too_close_to_tell": 5}, "on_each_pair's_order": {"agree": 0, "disagree": 0, "too_close_to_tell": 10}, "mean_difference": 0.0, "mean_absolute_difference_as_percent_of_the_mean_size": null, "mean_absolute_difference_in_changes_between_members_as_percent_of_their_mean_size": null}, "optB88-vdW against rev-vdW-DF2": {"on_each_member's_sign": {"agree": 0, "disagree": 0, "too_close_to_tell": 5}, "on_each_pair's_order": {"agree": 0, "disagree": 0, "too_close_to_tell": 10}, "mean_difference": 0.0, "mean_absolute_difference_as_percent_of_the_mean_size": null, "mean_absolute_difference_in_changes_between_members_as_percent_of_their_mean_size": null}, "RPBE against rev-vdW-DF2": {"on_each_member's_sign": {"agree": 0, "disagree": 0, "too_close_to_tell": 5}, "on_each_pair's_order": {"agree": 0, "disagree": 0, "too_close_to_tell": 10}, "mean_difference": 0.0, "mean_absolute_difference_as_percent_of_the_mean_size": null, "mean_absolute_difference_in_changes_between_members_as_percent_of_their_mean_size": null}}}]}